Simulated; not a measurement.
{"formula": "Y2Ag15Zn2", "space_group": "R-3m", "property": "plasma frequency and Fermi velocity", "method": {"name": "r²SCAN", "program": "The DFT code and BoltzTraP2 26.3.1", "known_error": "In our tests on 28 metals, its plasma frequencies missed the measured ones by 13% in the median and were mostly too high, most of all in the magnets Fe and FeSn, at 1.7 and 2.6 times the measured."}, "notes": ["BoltzTraP2 interpolated the bands from 3560 irreducible k-points. The sums over the Fermi surface are at 300 K, without spin–orbit coupling. The plasma frequency is Drude's, unscreened. All electrons are taken to have one mean free path λ, which isn't calculated. Correlations that make electrons heavier are left out."], "structure": {"cell": {"a": 9.44, "c": 14.065}, "sites": [["Y", "6c", 0, 0, 0.3451], ["Ag", "9d", 0.5, 0, 0.5], ["Ag", "18f", 0.3033, 0, 0], ["Ag", "18h", 0.1644, 0.8356, 0.4841], ["Zn", "6c", 0, 0, 0.0989]], "relaxed_in": "r²SCAN", "starting_structure": "a guess, made by putting other elements into a known structure and scaling its cell"}, "values": {"plasma_frequency_eV": 4.52, "rms_fermi_velocity_1e5_m_per_s": 5.64, "resistivity_times_mean_free_path_1e-16_ohm_m2": 14.8, "lowest_plasma_frequency_eV": 4.4, "highest_plasma_frequency_eV": 4.77, "resistivity_times_mean_free_path_along_best_axis_1e-16_ohm_m2": 13.7, "resistivity_times_mean_free_path_along_worst_axis_1e-16_ohm_m2": 15.4}, "ground_state": {"method": "r²SCAN", "program": "dft", "energy_above_hull_meV_per_atom": 107, "magnetic_order": "none"}, "notes_on_the_results": {"notes": ["The plasma frequency is 4.40 eV in the ab plane and 4.77 along c, with a root mean square of 4.52. On their own k-mesh, these sums have 0.47 states per eV and atom at the Fermi level.", "The resistivity times λ is 15.4 × 10⁻¹⁶ Ω m² in the ab plane and 13.7 along c, with a harmonic mean of 14.8."]}, "run_times": {"this_property": ["r²SCAN single point with band energies, 19 runs (19 atoms, 175 k-points): from 17 s (bands at 31 k-points) to 3.2 min (bands at 508 k-points) on 16 vCPUs (Intel Xeon), summing to 30 min.", "BoltzTraP2, band interpolation and Boltzmann transport, 5 runs (19 atoms, 9 bands): from 4 s (31 irreducible k-points) to 18 s (1,243 irreducible k-points) on 4 vCPUs (AMD EPYC), summing to 40 s.", "BoltzTraP2, band interpolation and Boltzmann transport (19 atoms, 9 bands, 3,560 irreducible k-points): 51 s on 32 vCPUs (Intel Xeon).", "Together these used 8.6 vCPU-hours."]}}